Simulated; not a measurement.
{"property": "energy of slip along a plane", "host": "AlSb", "host_structure": "zinc-blende", "slip": "slip by 1/2[1 -1 0] on (1 1 1), in the shuffle set", "condition": "−2% of biaxial strain", "series": ["The slip by 1/2[1 -1 0] on (1 1 1), in the shuffle set in zinc-blende AlSb, by biaxial strain"], "definition": "It's the generalised stacking-fault energy: the excess over the perfect crystal, for each unit of area, as the crystal above a plane slips on that below. Its highest value is the unstable fault energy, and isn't a dislocation's Peierls barrier. On the straight path the atoms and the cell relax only along the normal. Its second half mirrors its first. On the free path they also relax sideways, at right angles to the vector. No atom relaxes along the vector, and the plane keeps its smallest cell, so a lower route may exist. The strain lies in the fault's plane, and the crystal is free along the normal.", "method": "r²SCAN, with plane waves and PAW, in a leaning periodic cell of 12 atoms with no vacuum, and one slip plane in its 22 Å. The learned potential PET-MAD mapped 165 shifts, up to 1.5 Å to either side of the straight path, in the unstrained neutral crystal. Its lowest route gave the free path's starts. The plane waves faded out smoothly about a cutoff of 300 eV, with Gaussian smearing of 0.05 eV, and energies are taken to zero width. It was relaxed on 6×6×1 (generalised) k-points, and its energy is on 11×11×1 (generalised). The DFT code's search for lower electronic states ran on each final structure, and included magnetic ones. HSE06, PBEsol and LDA repeated the highest points as single points on r²SCAN's structures, at 300, 300 and 300 eV. The structures were scaled by 0.997 for PBEsol and 0.989 for LDA, which brings the pure host to that functional's own volume. HSE06 took the coarser mesh, and its energies add r²SCAN's change from that to the finer one. There is no spin–orbit coupling, and no vibration or temperature. Neighbours are listed out to 3.26 Å, or to 1.22 times the nearest one's distance if that is more.", "known_errors": "The energy of slip hasn't been checked against measurements. Cells half as long again moved six curves' tops by 0.3% on average. A search on a wider grid, with about four times the points, found no lower unbroken path for any of 20 curves drawn at random. The effect of strain or of carriers hasn't been checked against measurements.", "geometry_r2SCAN": {"vector_in_the_printed_cells_ang": [2.14, -3.708, 0.0], "its_length_ang": 4.281, "gap_between_the_atomic_planes_ang": 2.67}, "straight_path": {"highest_energy_mJ_per_m2": {"r2SCAN": 957, "HSE06": 963, "PBEsol": 751, "LDA": 780}, "agreement": "The methods agree on the sign. They span 212, or 25% of their mean size.", "its_share_of_the_vector": 0.5, "steepest_slope_r2SCAN_GPa": 7.64, "curve_r2SCAN": {"share_of_the_vector": [0.062, 0.125, 0.188, 0.25, 0.312, 0.375, 0.438, 0.5], "energy_mJ_per_m2": [21.3, 85.7, 194, 345, 534, 735, 897, 957], "restoring_stress_GPa": [1.6, 3.22, 4.88, 6.41, 7.5, 7.18, 4.48, 0.0], "expansion_along_the_normal_ang": [-0.01, -0.02, -0.03, -0.04, -0.06, -0.06, -0.06, -0.06], "gap_on_the_mesh_eV": [1.43, 1.32, 1.15, 0.94, 0.72, 0.48, 0.34, 0.38], "shortest_distance_across_the_plane_ang": ["Al–Sb 2.67", "Al–Sb 2.69", "Al–Sb 2.72", "Al–Sb 2.75", "Al–Sb 2.82", "Al–Sb 2.91", "Al–Sb 3.03", "Al–Sb 3.19"]}, "at_the_highest_point_r2SCAN": {"on_the_coarser_mesh_mJ_per_m2": 957, "nearest_inequivalent_atoms": [{"element": "Al", "height_ang": -4.92, "neighbours_ang": "3 Sb at 2.642, 1 Sb at 2.686", "bader_charge_e": 1.84}, {"element": "Sb", "height_ang": -2.23, "neighbours_ang": "4 Al at 2.684", "bader_charge_e": -1.74}, {"element": "Al", "height_ang": -1.19, "neighbours_ang": "3 Sb at 2.684, 2 Sb at 3.194", "bader_charge_e": 1.63}, {"element": "Sb", "height_ang": 1.19, "neighbours_ang": "3 Al at 2.681, 2 Al at 3.194", "bader_charge_e": -1.66}, {"element": "Al", "height_ang": 2.22, "neighbours_ang": "1 Sb at 2.673, 3 Sb at 2.681", "bader_charge_e": 1.78}, {"element": "Sb", "height_ang": 4.9, "neighbours_ang": "3 Al at 2.642, 1 Al at 2.673", "bader_charge_e": -1.85}], "cell_ang": [[4.281, 0.0, 0.0], [2.141, 3.707, 0.0], [-1.07, 1.854, 21.563]], "atoms_ang": ["Sb 2.141 3.707 1.365", "Al 2.141 1.236 2.298", "Sb 2.141 1.236 4.970", "Al 4.281 2.472 5.903", "Sb 4.281 2.472 8.589", "Al 2.141 3.707 9.636", "Sb 3.211 1.854 12.006", "Al 1.070 3.090 13.045", "Sb 1.070 3.090 15.718", "Al 3.211 4.325 16.650", "Sb 3.211 4.325 19.323", "Al 3.211 1.854 20.257"]}}, "free_path": {"highest_energy_mJ_per_m2": {"r2SCAN": 875, "HSE06": 882, "PBEsol": 665, "LDA": 690}, "agreement": "The methods agree on the sign. They span 217, or 28% of their mean size.", "its_share_of_the_vector": 0.5, "curve_r2SCAN": {"share_of_the_vector": [0.062, 0.125, 0.188, 0.25, 0.312, 0.375, 0.438, 0.5, 0.562, 0.625, 0.688, 0.75, 0.812, 0.875, 0.938], "energy_mJ_per_m2": [21.3, 85.3, 192, 338, 515, 695, 828, 875, 828, 695, 515, 338, 192, 85.3, 21.3], "restoring_stress_GPa": [1.6, 3.19, 4.75, 6.13, 6.9, 6.15, 3.53, 0.0, -3.53, -6.16, -6.9, -6.13, -4.75, -3.19, -1.6], "expansion_along_the_normal_ang": [-0.01, -0.02, -0.03, -0.06, -0.08, -0.11, -0.13, -0.14, -0.13, -0.11, -0.08, -0.06, -0.03, -0.02, -0.01], "move_to_the_side_ang": [0.0, -0.03, -0.1, -0.17, -0.28, -0.41, -0.53, -0.57, -0.53, -0.41, -0.28, -0.17, -0.1, -0.03, 0.0], "gap_on_the_mesh_eV": [1.43, 1.31, 1.12, 0.89, 0.64, 0.41, 0.3, 0.38, 0.3, 0.41, 0.63, 0.88, 1.12, 1.31, 1.43], "shortest_distance_across_the_plane_ang": ["Al–Sb 2.67", "Al–Sb 2.69", "Al–Sb 2.71", "Al–Sb 2.75", "Al–Sb 2.81", "Al–Sb 2.89", "Al–Sb 3.00", "Al–Sb 3.16", "Al–Sb 3.00", "Al–Sb 2.89", "Al–Sb 2.81", "Al–Sb 2.75", "Al–Sb 2.71", "Al–Sb 2.69", "Al–Sb 2.67"]}, "at_the_highest_point_r2SCAN": {"on_the_coarser_mesh_mJ_per_m2": 876, "nearest_inequivalent_atoms": [{"element": "Al", "height_ang": -4.86, "neighbours_ang": "2 Sb at 2.642, 1 Sb at 2.647, 1 Sb at 2.683", "bader_charge_e": 1.84}, {"element": "Sb", "height_ang": -2.19, "neighbours_ang": "1 Al at 2.634, 1 Al at 2.683, 2 Al at 2.704", "bader_charge_e": -1.74}, {"element": "Al", "height_ang": -1.15, "neighbours_ang": "1 Sb at 2.634, 2 Sb at 2.704, 2 Sb at 3.161", "bader_charge_e": 1.64}, {"element": "Sb", "height_ang": 1.15, "neighbours_ang": "1 Al at 2.654, 2 Al at 2.703, 2 Al at 3.161", "bader_charge_e": -1.67}, {"element": "Al", "height_ang": 2.2, "neighbours_ang": "1 Sb at 2.654, 1 Sb at 2.669, 2 Sb at 2.703", "bader_charge_e": 1.78}, {"element": "Sb", "height_ang": 4.87, "neighbours_ang": "3 Al at 2.642, 1 Al at 2.669", "bader_charge_e": -1.86}], "cell_ang": [[4.281, 0.0, 0.0], [2.141, 3.707, 0.0], [-1.562, 1.57, 21.486]], "atoms_ang": ["Sb 2.286 3.791 1.403", "Al 2.286 1.320 2.337", "Sb 2.312 1.335 5.008", "Al 4.455 2.572 5.945", "Sb 4.239 2.447 8.616", "Al 2.055 3.658 9.653", "Sb 2.851 1.646 11.958", "Al 0.680 2.864 13.010", "Sb 0.726 2.891 15.679", "Al 2.866 4.126 16.612", "Sb 2.869 4.128 19.284", "Al 2.869 1.656 20.219"]}}, "perfect_crystal_r2SCAN": {"space_group": "F-43m (216)", "unstrained_cell_to_which_the_indices_refer": {"a_ang": 6.178, "b_ang": 6.178, "c_ang": 6.178, "alpha": 90.0, "beta": 90.0, "gamma": 90.0}, "bulk_modulus_at_fixed_shape_and_sites_GPa": 56, "unstrained_gap_eV": 1.5, "stress_xx_yy_zz_GPa_tension_positive": [-2.6, -2.6, 0.0], "atoms": [{"element": "Sb", "neighbours_ang": "3 Al at 2.642, 1 Al at 2.670", "bader_charge_e": -1.87}, {"element": "Al", "neighbours_ang": "3 Sb at 2.642, 1 Sb at 2.670", "bader_charge_e": 1.87}]}, "run_times": ["r²SCAN relaxation of the perfect crystal, in the DFT code (2 atoms): 8 s on 8 vCPUs (AMD EPYC).", "a search of paths of slip on the learned potential PET-MAD (8 atoms): 22 s on 16 vCPUs (AMD EPYC).", "r²SCAN single points of the perfect crystal, in the DFT code (12 atoms): 17 s on 8 vCPUs (Intel Xeon).", "r²SCAN relaxations and single points along a slip, in the DFT code, 3 runs (12 atoms): 87 to 481 s each on 16 vCPUs (AMD EPYC 9755, Intel Xeon 6975P-C, Intel Xeon Platinum 8259CL).", "HSE06 single points on r²SCAN's structures, in the DFT code (12 atoms): 91 s on 16 vCPUs (Intel Xeon 6975P-C).", "PBEsol search for the perfect crystal's volume, in the DFT code (2 atoms): 4 s on 8 vCPUs (AMD EPYC).", "PBEsol single points on r²SCAN's structures, in the DFT code (12 atoms): 39 s on 16 vCPUs (Intel Xeon 6975P-C).", "LDA search for the perfect crystal's volume, in the DFT code (2 atoms): 4 s on 8 vCPUs (AMD EPYC).", "LDA single points on r²SCAN's structures, in the DFT code (12 atoms): 38 s on 16 vCPUs (Intel Xeon 6975P-C)."]}